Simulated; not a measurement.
{"material": "R3c LiTaO₃(11-20) on R3c LiNbO₃(11-20)", "family": "junctions of semiconductors and insulators", "design": {"substrate": "LiNbO3", "film": "LiTaO3", "fit": 1}, "method": "One abrupt interface between two stoichiometric slabs in vacuum, at 0 K, with the film strained to the substrate. Indices are on the axes of each space group's standard setting. Each crystal was relaxed beforehand in r²SCAN+rVV10 in VASP. The learned potential PET-MAD ranked its faces and endings, and with D3 chose the arrangement, and but for magnetic metals and some other magnets set the film's thinning and inner displacements and each slab's far face, which DFT holds as they are. r²SCAN+rVV10 in our DFT code (PAW, 480 eV, dipole correction) relaxed up to 6 Å on each side of the interface, and the same atoms of each slab alone, for up to three pairs of endings. The values are those of the pair with the highest work of separation less the cost of its two cuts, which is the potential's less what the bare slabs gain in DFT. Band edges are those of the unstrained bulk crystals in HSE06, plus any spin–orbit shift from r²SCAN in VASP, lined up by the atoms' potentials in each slab's middle, and followed to the interface along any field there.", "check_against_measurements": {"summary": "The valence offsets were compared with published measurements on 103 pairs, whatever face was measured, and the conduction offsets on 40, many of them derived from measured gaps. They were 0.91 and 0.93 eV off (root mean square). Half of the valence offsets were within 0.38 eV, but 19 missed by over 1 eV, and the worst by 3.9 eV. Sorted afterwards, those with a face that is said to be made neutral by a partly filled plane, or with a warning of a field, did no better than predicting no change, and those with a gap of over 6 eV were about 1.2 eV off. The work and the dipole are unchecked. About a fifth of the library was added after this comparison: most of its magnets, ordered alloys and semimetals, every crystal of over 24 atoms, and those with Pr, Nd or a noble gas.", "properties": {"valence offset": {"bar": "missed, with a mean error in a change of 0.92 eV, against a bar of 0.35 and 1.76 for predicting no change", "least_change_taken_as_resolved": "0.95 eV"}, "conduction offset": {"bar": "missed, with a mean error in a change of 0.70 eV, against a bar of 0.35 and 1.42 for predicting no change", "least_change_taken_as_resolved": "0.95 eV"}}}, "known_limit": "Our DFT code often warns that a k-mesh, which is shifted off Γ, lacks the crystal's symmetry. For 107 bulk crystals with that warning, the HSE06 gaps were within 0.1 eV of VASP's. Its effect on the slabs is untested.", "warnings": ["Nothing tests how far the two crystals would react in time, or whether this interface could be grown. Other faces, endings or oxygen contents can give very different values."], "caution": "Some of these results are doubtful; see the notes after them.", "substrate": {"formula": "LiNbO3", "space_group": "R3c", "lattice_lengths_A": [5.112, 5.112, 13.817], "face": "(11-20)", "cells_in_the_ending": 1, "outer_planes_before_relaxing": "O, O at 0.7 Å, O at 1.0 Å, Li₂Nb₂ at 1.7 Å (the cut goes through a plane of O₃, and leaves it partly filled, with O)", "on_the_relaxed_bare_face": "each element's outermost atom lies at a depth of 0.0 Å for O, 1.3 Å for Nb and 1.6 Å for Li", "hse06_gap_eV": 5.04, "r2scan_rvv10_gap_without_spin_orbit_coupling_eV": 4.02, "spin_orbit_coupling_included": true, "bare_ionisation_energy_eV": 9.15, "bare_electron_affinity_eV": 4.12}, "film": {"formula": "LiTaO3", "space_group": "R3c", "lattice_lengths_A": [5.113, 5.113, 13.757], "face": "(11-20)", "cells_in_the_ending": 1, "outer_planes_before_relaxing": "O, O at 0.7 Å, O at 1.0 Å, Li₂Ta₂ at 1.6 Å (the cut goes through a plane of O₃, and leaves it partly filled, with O)", "on_the_relaxed_bare_face": "each element's outermost atom lies at a depth of 0.0 Å for O, 1.2 Å for Ta and 1.4 Å for Li", "note": "The lattice lengths are the unstrained crystal's, and the bare levels the strained film's.", "hse06_gap_eV": 5.24, "r2scan_rvv10_gap_without_spin_orbit_coupling_eV": 4.32, "spin_orbit_coupling_included": true, "bare_ionisation_energy_eV": 9.11, "bare_electron_affinity_eV": 3.87}, "fit": "1 cell of LiTaO₃(11-20) on 1 of LiNbO₃(11-20), with [1-10-1] along [1-10-1], in 40.8 Å² and 160 atoms; the film is strained by +0.4% and +0.0% in the plane and −0.1% along its normal", "values": {"valence_offset_eV": 0.08, "conduction_offset_eV": 0.28, "work_of_separation_J_per_m2": 3.11, "shortest_distance_across_A": 2.01, "interface_dipole_eV": 0.03, "alignment": "between types I and II, as the two valence edges are nearly level"}, "standard_errors": {"work_of_separation_J_per_m2": 0.05, "interface_dipole_eV": 0.44, "shortest_distance_across_A": 0.06}, "definitions": {"valence_offset_eV": "The film's valence edge less the substrate's.", "conduction_offset_eV": "The film's conduction edge less the substrate's.", "work_of_separation_J_per_m2": "The energy to part the interface into two relaxed slabs, with the film still strained.", "shortest_distance_across_A": "The shortest distance between an atom of the substrate and one of the film.", "interface_dipole_eV": "How far joining raises the film's levels against the substrate's, from where a common vacuum level puts them.", "standard_errors": "Rough allowances for tied endings, a field in a slab, charge in r²SCAN's bands or a semimetal's gap on the k-mesh. They aren't statistical, and leave out the method's own error."}, "search": ["the learned potential PET-MAD, with D3's dispersion, relaxed 64 placings of 4 pairs of endings, and has a work of separation of 3.07 J/m² for this one", "LiNbO₃ ends, before relaxing and in one cell of its face, in O, O at 0.7 Å, O at 1.0 Å, Li₂Nb₂ at 1.7 Å (the cut goes through a plane of O₃, and leaves it partly filled, with O)", "LiTaO₃ ends, before relaxing and in one cell of its face, in O, O at 0.7 Å, O at 1.0 Å, Li₂Ta₂ at 1.6 Å (the cut goes through a plane of O₃, and leaves it partly filled, with O)"], "other_endings": ["in the same DFT with LiNbO₃ ending in O₂, O at 0.3 Å, Li₂Nb₂ at 1.0 Å, O₂ at 1.8 Å, which ranks 0.04 J/m² behind: valence offset +0.08 eV, conduction offset +0.29 eV, dipole +0.92 eV and work of separation 3.21 J/m², with a bare ionisation energy of 8.28 eV for LiNbO₃ and O–Nb nearest across (its joined cell's furthest atom, of O, moved 2.82 Å; less sure, for a rearranged joined cell)", "in the same DFT with LiNbO₃ ending in O₂, O at 0.3 Å, Li₂Nb₂ at 1.0 Å, O₂ at 1.8 Å and LiTaO₃ ending in O₂, O at 0.3 Å, Li₂Ta₂ at 1.0 Å, O₂ at 1.8 Å, which ranks 0.07 J/m² behind: valence offset +0.08 eV, conduction offset +0.29 eV, dipole +0.19 eV and work of separation 3.19 J/m², with a bare ionisation energy of 8.28 eV for LiNbO₃, a bare ionisation energy of 8.38 eV for LiTaO₃ and O–Nb nearest across (its joined cell's furthest atom, of O, moved 0.03 Å)", "another pair of endings ties with the first, in this ranking or in the potential's alone, so its values could have come first"], "bonding": "shortest distance across 2.01 Å (Li–O, the film's atom first); contacts within 1.17 times their covalent radii and 0.7 Å of both atoms' shortest: Li–O 7.4 per nm² at 2.01–2.26 Å, O–Li 9.8 per nm² at 2.03–2.22 Å, Ta–O 4.9 per nm² at 2.08 Å, O–Nb 4.9 per nm² at 2.10 Å", "structure": {"cell_A": [[5.47, 0.0, 0.0], [0.692, 7.455, 0.0], [0.0, 0.0, 56.0]], "symbols": "O O O Li Li Nb Nb O O O O O O Li Li Nb Nb O O O O O O Li Li Nb Nb O O O O O O Li Li Nb Nb O O O O O O Li Li Nb Nb O O O O O O Li Li Nb Nb O O O O O O Li Li Nb Nb O O O O O O Li Li Nb Nb O O O O O O Li Li Ta Ta O O O O O O Li Li Ta Ta O O O O O O Li Li Ta Ta O O O O O O Li Li Ta Ta O O O O O O Li Li Ta Ta O O O O O O Li Li Ta Ta O O O O O O Li Li Ta Ta O O O O O O Li Li Ta Ta O O O", "substrate_atoms": 80, "positions_from_the_learned_potential_A": [[4.63, 2.17, 7.34], [4.81, 6.32, 7.99], [1.18, 4.06, 8.22], [2.99, 3.81, 9.08], [3.47, 7.31, 8.96], [0.3, 2.28, 8.63], [0.8, 5.88, 8.87], [0.87, 0.36, 8.83], [2.83, 5.6, 9.81], [4.56, 2.82, 9.94], [1.86, 2.66, 10.4], [5.57, 5.58, 10.57], [3.44, 0.35, 10.79], [6.06, 7.44, 11.63], [0.36, 3.65, 11.41], [3.61, 5.85, 11.48], [3.25, 2.11, 11.46], [3.69, 4.09, 12.12], [5.2, 1.8, 12.37], [2.16, 6.52, 12.46], [4.91, 6.5, 13.04], [2.45, 1.79, 13.12], [0.98, 4.07, 13.37], [3.08, 3.73, 14.03], [2.74, 0.0, 14.03], [0.55, 2.1, 14.03], [0.89, 5.83, 14.03], [0.64, 0.35, 14.69], [2.79, 5.52, 14.93], [4.56, 2.76, 15.02], [1.82, 2.76, 15.6], [5.53, 5.52, 15.68], [3.37, 0.35, 15.92], [0.0, 0.0, 16.59], [0.35, 3.73, 16.59], [3.63, 5.83, 16.59], [3.28, 2.1, 16.59], [3.72, 4.07, 17.25], [5.18, 1.79, 17.49], [2.17, 6.49, 17.58], [4.91, 6.49, 18.15], [2.44, 1.79, 18.24], [0.98, 4.07, 18.48], [3.08, 3.73, 19.14], [2.74, 0.0, 19.14], [0.55, 2.1, 19.14], [0.89, 5.83, 19.14], [0.64, 0.35, 19.81], [2.79, 5.52, 20.05], [4.56, 2.76, 20.13], [1.82, 2.76, 20.71], [5.53, 5.52, 20.8], [3.37, 0.35, 21.04], [0.0, 0.0, 21.7], [0.35, 3.73, 21.7], [3.63, 5.83, 21.7], [3.28, 2.1, 21.7], [3.72, 4.07, 22.36], [5.19, 1.79, 22.6], [2.17, 6.49, 22.69], [4.91, 6.49, 23.26], [2.45, 1.79, 23.35], [0.99, 4.08, 23.58], [3.07, 3.73, 24.25], [3.42, 7.45, 24.24], [0.55, 2.1, 24.25], [0.9, 5.83, 24.25], [0.63, 0.35, 24.91], [2.8, 5.52, 25.15], [4.56, 2.77, 25.23], [1.83, 2.77, 25.81], [5.53, 5.52, 25.9], [3.37, 0.35, 26.13], [5.46, 0.01, 26.79], [0.35, 3.73, 26.79], [3.64, 5.83, 26.8], [3.29, 2.1, 26.79], [3.71, 4.08, 27.46], [2.16, 6.48, 27.78], [2.43, 1.79, 28.44], [1.77, 2.24, 48.66], [2.08, 6.32, 48.14], [3.9, 4.06, 47.91], [5.8, 3.81, 47.17], [0.77, 7.35, 47.22], [3.05, 2.3, 47.46], [3.56, 5.89, 47.25], [3.58, 0.37, 47.32], [5.54, 5.61, 46.33], [1.89, 2.83, 46.1], [4.62, 2.65, 45.77], [2.82, 5.58, 45.56], [0.7, 0.35, 45.32], [2.64, 0.01, 44.49], [3.15, 3.68, 44.71], [0.91, 5.88, 44.67], [0.56, 2.15, 44.67], [0.92, 4.1, 44.02], [2.43, 1.8, 43.73], [4.89, 6.51, 43.67], [2.17, 6.48, 43.1], [5.15, 1.8, 43.02], [3.69, 4.08, 42.75], [0.37, 3.76, 42.1], [0.02, 0.03, 42.1], [3.33, 2.15, 42.1], [3.68, 5.88, 42.1], [3.34, 0.35, 41.45], [5.49, 5.53, 41.19], [1.8, 2.75, 41.1], [4.54, 2.75, 40.54], [2.76, 5.53, 40.45], [0.61, 0.35, 40.19], [2.76, 0.03, 39.54], [3.11, 3.76, 39.54], [0.94, 5.88, 39.54], [0.6, 2.15, 39.54], [0.95, 4.08, 38.89], [2.41, 1.8, 38.64], [4.88, 6.48, 38.55], [2.15, 6.48, 37.98], [5.15, 1.8, 37.9], [3.69, 4.08, 37.64], [0.37, 3.76, 36.99], [0.02, 0.03, 36.99], [3.33, 2.15, 36.99], [3.68, 5.88, 36.99], [3.34, 0.35, 36.34], [5.49, 5.53, 36.08], [1.8, 2.75, 36.0], [4.54, 2.75, 35.43], [2.76, 5.53, 35.35], [0.61, 0.35, 35.09], [2.76, 0.03, 34.44], [3.11, 3.76, 34.44], [0.94, 5.88, 34.44], [0.6, 2.15, 34.44], [0.95, 4.08, 33.79], [2.42, 1.8, 33.54], [4.89, 6.48, 33.45], [2.16, 6.48, 32.88], [5.16, 1.8, 32.8], [3.69, 4.08, 32.54], [0.37, 3.76, 31.89], [0.02, 0.04, 31.89], [3.32, 2.15, 31.89], [3.67, 5.87, 31.89], [3.35, 0.35, 31.24], [5.5, 5.52, 30.99], [1.81, 2.75, 30.9], [4.54, 2.75, 30.33], [2.77, 5.53, 30.25], [0.61, 0.35, 29.99], [2.76, 0.01, 29.34], [3.1, 3.75, 29.34], [0.93, 5.87, 29.34], [0.58, 2.14, 29.34], [0.97, 4.07, 28.7], [4.91, 6.49, 28.35], [5.17, 1.8, 27.69]], "relaxed_positions_A": [[4.63, 2.17, 7.34], [4.81, 6.32, 7.99], [1.18, 4.06, 8.22], [2.99, 3.81, 9.08], [3.47, 7.31, 8.96], [0.3, 2.28, 8.63], [0.8, 5.88, 8.87], [0.87, 0.36, 8.83], [2.83, 5.6, 9.81], [4.56, 2.82, 9.94], [1.86, 2.66, 10.4], [5.57, 5.58, 10.57], [3.44, 0.35, 10.79], [6.06, 7.44, 11.63], [0.36, 3.65, 11.41], [3.61, 5.85, 11.48], [3.25, 2.11, 11.46], [3.69, 4.09, 12.12], [5.2, 1.8, 12.37], [2.16, 6.52, 12.46], [4.91, 6.5, 13.04], [2.45, 1.79, 13.12], [0.98, 4.07, 13.37], [3.08, 3.73, 14.03], [2.74, 0.0, 14.03], [0.55, 2.1, 14.03], [0.89, 5.83, 14.03], [0.64, 0.35, 14.69], [2.79, 5.52, 14.93], [4.56, 2.76, 15.02], [1.82, 2.76, 15.6], [5.53, 5.52, 15.68], [3.37, 0.35, 15.92], [0.0, 0.0, 16.59], [0.35, 3.73, 16.59], [3.63, 5.83, 16.59], [3.28, 2.1, 16.59], [3.72, 4.07, 17.25], [5.18, 1.79, 17.49], [2.17, 6.49, 17.58], [4.91, 6.49, 18.15], [2.44, 1.79, 18.24], [0.98, 4.07, 18.48], [3.08, 3.73, 19.14], [2.74, 0.0, 19.14], [0.55, 2.1, 19.14], [0.89, 5.83, 19.14], [0.64, 0.35, 19.81], [2.79, 5.52, 20.05], [4.56, 2.76, 20.13], [1.82, 2.76, 20.71], [5.53, 5.52, 20.8], [3.37, 0.35, 21.04], [0.0, 0.0, 21.7], [0.35, 3.73, 21.7], [3.63, 5.83, 21.7], [3.28, 2.1, 21.7], [3.72, 4.07, 22.36], [5.18, 1.79, 22.61], [2.17, 6.49, 22.69], [4.91, 6.48, 23.27], [2.44, 1.79, 23.35], [0.98, 4.08, 23.59], [3.08, 3.73, 24.26], [3.42, 7.45, 24.26], [0.55, 2.1, 24.26], [0.9, 5.83, 24.26], [0.62, 0.35, 24.93], [2.79, 5.52, 25.16], [4.56, 2.76, 25.25], [1.83, 2.76, 25.82], [5.52, 5.51, 25.91], [3.36, 0.35, 26.14], [5.46, 0.01, 26.82], [0.35, 3.73, 26.81], [3.64, 5.83, 26.82], [3.29, 2.1, 26.81], [3.69, 4.08, 27.48], [2.15, 6.48, 27.8], [2.42, 1.78, 28.46], [1.76, 2.24, 48.7], [2.07, 6.32, 48.18], [3.89, 4.06, 47.95], [5.79, 3.81, 47.21], [0.76, 7.35, 47.26], [3.04, 2.3, 47.5], [3.55, 5.89, 47.29], [3.58, 0.37, 47.36], [5.53, 5.61, 46.37], [1.88, 2.83, 46.14], [4.61, 2.65, 45.81], [2.81, 5.58, 45.6], [0.69, 0.35, 45.36], [2.63, 0.01, 44.53], [3.14, 3.68, 44.75], [0.9, 5.88, 44.71], [0.55, 2.15, 44.71], [0.91, 4.1, 44.06], [2.42, 1.8, 43.77], [4.88, 6.51, 43.71], [2.16, 6.48, 43.14], [5.14, 1.8, 43.06], [3.68, 4.08, 42.79], [0.36, 3.76, 42.14], [0.01, 0.03, 42.14], [3.32, 2.15, 42.14], [3.67, 5.88, 42.14], [3.33, 0.35, 41.49], [5.48, 5.53, 41.23], [1.79, 2.75, 41.15], [4.53, 2.75, 40.58], [2.75, 5.53, 40.49], [0.6, 0.35, 40.24], [2.75, 0.03, 39.58], [3.1, 3.76, 39.58], [0.93, 5.88, 39.58], [0.59, 2.15, 39.58], [0.94, 4.08, 38.93], [2.4, 1.8, 38.68], [4.87, 6.48, 38.59], [2.14, 6.48, 38.02], [5.14, 1.8, 37.94], [3.68, 4.08, 37.68], [0.36, 3.76, 37.03], [0.01, 0.03, 37.03], [3.32, 2.15, 37.03], [3.67, 5.88, 37.03], [3.33, 0.35, 36.38], [5.48, 5.53, 36.12], [1.79, 2.75, 36.04], [4.53, 2.75, 35.47], [2.75, 5.53, 35.39], [0.6, 0.35, 35.13], [2.75, 0.03, 34.48], [3.1, 3.76, 34.48], [0.93, 5.88, 34.48], [0.59, 2.15, 34.48], [0.94, 4.08, 33.83], [2.4, 1.8, 33.57], [4.88, 6.47, 33.48], [2.14, 6.48, 32.92], [5.14, 1.8, 32.83], [3.68, 4.08, 32.57], [0.37, 3.75, 31.92], [0.02, 0.04, 31.92], [3.32, 2.14, 31.92], [3.66, 5.87, 31.92], [3.34, 0.35, 31.27], [5.49, 5.52, 31.01], [1.8, 2.75, 30.93], [4.54, 2.75, 30.36], [2.76, 5.53, 30.28], [0.6, 0.35, 30.02], [2.76, 0.01, 29.37], [3.09, 3.75, 29.38], [0.92, 5.87, 29.37], [0.58, 2.14, 29.37], [0.96, 4.08, 28.72], [4.9, 6.49, 28.37], [5.16, 1.81, 27.72]], "largest_force_eV_per_A": 0.015}, "notes_on_the_results": {"warnings": ["LiNbO₃'s bare levels, and so the dipole, are those of its partly filled plane, and may be far from a real surface's. So may the line-up, where the crystals hardly bond.", "LiTaO₃'s bare levels, and so the dipole, are those of its partly filled plane, and may be far from a real surface's. So may the line-up, where the crystals hardly bond."]}, "run_times": ["structure search with the learned potential PET-MAD and D3 (160 atoms): 663 s on 16 vCPUs (AMD EPYC).", "r²SCAN+rVV10 potentials and edges of a bulk crystal in our DFT code, 2 runs (10 atoms): 6 to 17 s each on 16 vCPUs (AMD EPYC, Intel Xeon).", "HSE06 band edges of a bulk crystal in our DFT code, 2 runs (10 atoms): 9 to 10 s each on 16 vCPUs (AMD EPYC).", "r²SCAN+rVV10 relaxation of a slab in our DFT code, 7 runs (80 to 160 atoms): 39 to 362 s each on 16 vCPUs (AMD EPYC).", "r²SCAN+rVV10 single point of a slab in our DFT code, 7 runs (80 to 160 atoms): 33 to 216 s each on 16 vCPUs (AMD EPYC)."]}